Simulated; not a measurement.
{"formula": "As2OS2", "space_group": "P-1", "property": "effective masses", "method": {"name": "r²SCAN+rVV10 without spin–orbit coupling or phonons, as the bare bands' conductivity masses, averaged over each edge's carriers at 300 K", "program": "The DFT code and BoltzTraP2 26.3.1", "known_error": "In our tests against HSE06 with spin–orbit coupling, r²SCAN's mean masses were 8% off for the electrons of 12 semiconductors and 13% off for the holes of nine, which were mostly too light."}, "notes": ["A carrier's mass is the harmonic mean over directions.", "The distance to the next band is the least at one k-point, among the states within 0.1 eV of the edge.", "Coordinates of k are in the reciprocal axes of the conventional cell.", "The remaining notes are on the crystal's structure and ground state.", "The gap in r²SCAN+rVV10 is typically 20 to 30% too narrow, by our tests."], "caution": "The crystal's structure or ground state is in some doubt; see the notes after the results.", "structure": {"cell": {"a": 5.539, "b": 7.959, "c": 10.449, "alpha": 101.62, "beta": 102.68, "gamma": 110.43}, "sites": [["As", "2i", -0.0014, 0.323, 0.3833], ["As", "2i", 0.0592, 0.19, 0.6216], ["As", "2i", 0.3194, 0.3422, 0.0603], ["As", "2i", 0.4062, 0.8884, 0.1657], ["O", "2i", 0.0005, 0.1105, 0.4365], ["O", "2i", 0.0811, 0.4129, 0.5688], ["S", "2i", 0.2204, 0.0549, 0.9041], ["S", "2i", 0.233, 0.5153, 0.9117], ["S", "2i", 0.4722, 0.8116, 0.7017], ["S", "2i", 0.4806, 0.7221, 0.3133]], "relaxed_in": "r²SCAN+rVV10", "starting_structure": "a guess, made by putting other elements into another crystal's structure, and relaxing or resizing it with learned potentials"}, "values": {"electron_mass_mₑ": 0.62, "electron_masses_by_direction_mₑ": {"at 18° from a": 0.23, "at 6° from b": 2.8, "at 6° from the normal to the ab plane": 15}, "electron_mass_within_layers_mₑ": 3.2, "electron_density_of_states_mass_mₑ": 1.6, "effective_density_of_conduction_states_at_300_K_per_cm3": 5.2e+19, "conduction_bottom_at": "zone-boundary point k = (0.5, 0, 0)", "distance_to_the_next_conduction_band_eV": 0.61, "hole_mass_mₑ": 1.7, "hole_masses_by_direction_mₑ": {"at 19° from [1−10]": 0.95, "at 6° from [110]": 1.7, "at 6° from the normal to the ab plane": 9.1}, "hole_mass_within_layers_mₑ": 2.0, "hole_density_of_states_mass_mₑ": 1.9, "effective_density_of_valence_states_at_300_K_per_cm3": 6.7e+19, "valence_top_at": "zone-boundary point k = (0.5, 0, 0)", "distance_to_the_next_valence_band_eV": 0.22}, "ground_state": {"method": "r²SCAN+rVV10", "program": "dft", "energy_above_hull_meV_per_atom": 66, "magnetic_order": "none"}, "notes_on_the_results": {"notes": ["The remaining notes are on the crystal's structure and ground state.", "Learned potentials relaxed some other structures of this formula and put them higher, and DFT didn't calculate them, so one may still be lower."]}, "run_times": {"this_property": ["r²SCAN+rVV10 single point with band energies, 5 runs (20 atoms, 24 k-points): from 13 s (bands at 82 k-points) to 43 s (bands at 320 k-points) on 16 vCPUs (AMD EPYC), summing to 2.2 min.", "BoltzTraP2, band interpolation and Boltzmann transport (20 atoms, 4 bands, 597 irreducible k-points): 7 s on 4 vCPUs (Intel Xeon).", "Together these used 36 vCPU-minutes."]}}